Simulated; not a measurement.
{"property": "how strain changes a point defect's energies", "host": "rutile SnO2", "formula": "SnO2", "defect": "Al on a site of Sn paired with In on a site of Sn", "symbol": "Al_Sn–In_Sn", "method": "Plane-wave PAW DFT, in a supercell of 120 sites with one k-point away from Γ, Gaussian smearing of 0.01 eV and no symmetry, at 0 K and without vibrations, dispersion or spin–orbit coupling. Each charge starts from its own lowest site, structure and spin, which a search of many sites, rebonded shapes and random moves had found in r²SCAN and HSE06, without strain and with an older build. HSE06 relaxed the atoms to 0.005 eV/Å without strain, and to 0.01 at each strain of the series. DD-r²SCAN and r²SCAN each moved the atoms again, without strain. Each method has its own lattice and elastic constants, and its cutoff's middle is 510 eV in HSE06, 570 eV in DD-r²SCAN and 570 eV in r²SCAN. DD-r²SCAN is a dielectric-dependent global hybrid on r²SCAN, whose 24.3% of exact exchange is the inverse of r²SCAN's optical permittivity. G₀W₀ gives only the slope of the host's gap, on r²SCAN's orbitals and lattice and among 4×4×4 k-points, and warned that its gap or screening isn't converged. Each relaxed cell was searched for lower electronic states, with an open shell's net spin held. A strained one starts from the unstrained structure and magnetic order, so another form may come lower under strain. Dipoles come from the stress less the perfect supercell's, averaged over the defect's own symmetry. Charged formation energies have Kumagai and Oba's correction, with r²SCAN's static permittivity and its slope in the strain. Their dipoles take the band edge's own slope, in place of the program's estimated offset.", "known_error": "Against measurements, and as a share of their mean size, HSE06 missed the volumes of 12 dopants in Si, Ge, GaAs and diamond by 20% on average, the pressure shifts of 16 levels in Si, Ge, GaAs and InP by 19%, and the traceless dipoles of 6 defects in Si and diamond by 26%, with every clear sign right. Most of those levels' shifts are largely the band's own. No other host was checked, and so no oxide or nitride.", "definitions": "Strain and stress are positive in tension. The conventional cell's a lies along x and its b in the plane of x and y, and tensors are listed as xx, yy, zz, yz, xz and xy. The elastic dipole is minus the formation energy's slope in the strain, with the atoms' chemical potentials fixed. The relaxation volume is that energy's slope in the pressure, where 1 Å³ is 6.24 meV/GPa. It's the crystal's change of volume at a fixed number of sites. An atom's listed neighbours are only its nearest, and may leave out bonds that are over about a tenth longer. A charged defect's values depend on where its electrons go, and have the Fermi level tied to the valence band's top unless they name the conduction band. Where a strain splits either edge, dipoles and slopes take its mean, while the series takes the highest valence state and the lowest conduction one. Under biaxial strain the crystal is a film on the named plane with a free face, and under uniaxial stress a bar along the named direction with free sides, both by linear elasticity. The values hold only for the printed form and its copies under the host's symmetry. Any form on an unlike site or along an unlike bond wasn't strained, though it can lie close in energy and have slopes of the other sign.", "notes": ["At the charge -2: In the search this pair lay above its separated parts at every Fermi level, so it isn't bound, and would last only while they can't move.", "By the search it can also take the charge 0, +1 and +2, at which it wasn't strained.", "All the methods share a supercell and k-point that needn't have the host's symmetry. Where an unpaired electron has nearly equal orbitals to choose from, that can pick one or turn the dipole."], "host_crystal": {"space_group": "P4_2/mnm", "a_b_c_Å": {"HSE06": [4.755, 4.755, 3.188], "DD-r²SCAN": [4.721, 4.721, 3.172], "r²SCAN": [4.76, 4.76, 3.201]}, "volume_per_atom_Å3": {"HSE06": 12.01, "DD-r²SCAN": 11.78, "r²SCAN": 12.08}, "bulk_modulus_GPa": {"HSE06": 206, "DD-r²SCAN": 227, "r²SCAN": 203}, "elastic_constants_in_HSE06_GPa": {"C11": 259, "C12": 173, "C13": 155, "C33": 454, "C44": 101, "C66": 206}, "band_gap_eV": {"HSE06": 2.94, "DD-r²SCAN": 4.32, "r²SCAN": 1.78}, "gap_under_pressure_meV_per_GPa": {"HSE06": 55.0, "DD-r²SCAN": 53.7, "r²SCAN": 53.5, "G₀W₀": 69.0}, "dipole_to_add_per_unit_charge_for_the_conduction_band_in_HSE06_eV": [10.5, 10.5, 15.2, 0.0, 0.0, 0.0]}, "states": [{"charge": -1, "net_spin_μB": 1, "structure_in_HSE06": {"point_group_within_0.04_Å": "m", "in_words": "One Al has 6 O at 1.86 to 2.05 Å, and lies 0.17 Å from a site of Sn, which in the perfect crystal has 6 neighbours at a mean 2.06 Å. One In has 5 O at 2.11 to 2.12 Å and 1 O at 2.30 Å, and lies on a site of Sn, which in the perfect crystal has 6 neighbours at a mean 2.06 Å. The largest moments, in μB, are 0.84 on O.", "nearest_atoms_Å": ["Al -1.27 -1.26 -0.82", "In 1.27 1.26 0.82", "O -2.60 -2.56 -0.81", "O -2.05 -0.27 -2.29", "O -0.27 -2.03 0.66", "O -0.28 -2.05 -2.29", "O -2.03 -0.25 0.66", "O 0.19 0.18 -0.91", "O 2.19 2.19 2.47", "O -0.27 2.71 0.76", "O 2.72 -0.28 0.77", "O 0.30 0.29 2.43", "O 2.15 2.15 -0.89"]}, "Bader_charges_and_volumes_in_HSE06": "Al +2.59 e and 3.4 Å³; In +2.04 e and 11.2 Å³; the perfect host's O -1.32 e and 13.1 Å³; the perfect host's Sn +2.64 e and 9.8 Å³", "elastic_dipole_eV": {"HSE06": [-2.5, -2.5, -6.1, -0.1, -0.1, 2.9], "DD-r²SCAN": [-2.4, -2.4, -6.3, -0.1, -0.1, 3.3], "r²SCAN": [-3.5, -3.5, -7.4, 0.0, 0.0, 0.3]}, "relaxation_volume_Å3": {"HSE06": -2.4, "DD-r²SCAN": -2.2, "r²SCAN": -3.3}, "relaxation_volume_with_the_Fermi_level_at_the_conduction_band_Å3": {"HSE06": -11.2, "DD-r²SCAN": -10.8, "r²SCAN": -11.8}, "slopes_of_the_formation_energy": {"meV_per_%_of_biaxial_strain": {"(0 0 1)": {"HSE06": 8, "DD-r²SCAN": 4, "r²SCAN": 18}}, "meV_per_%_of_strain_under_uniaxial_stress": {"[1 0 0]": {"HSE06": 2, "DD-r²SCAN": 1, "r²SCAN": 4}}}}, {"charge": -2, "net_spin_μB": 0, "structure_in_HSE06": {"point_group_within_0.1_Å": "m", "in_words": "One Al has 6 O at 1.90 to 2.01 Å, and lies on a site of Sn, which in the perfect crystal has 6 neighbours at a mean 2.06 Å. One In has 6 O at 2.12 to 2.18 Å, and lies on a site of Sn, which in the perfect crystal has 6 neighbours at a mean 2.06 Å.", "nearest_atoms_Å": ["Al -1.15 -1.14 -0.79", "In 1.15 1.14 0.79", "O 0.19 0.19 -0.86", "O -2.09 -0.29 -2.29", "O -0.28 -2.06 0.72", "O -0.30 -2.09 -2.29", "O -2.06 -0.27 0.72", "O -2.58 -2.56 -0.77", "O 0.26 0.25 2.49", "O -0.29 2.72 0.82", "O 2.71 -0.31 0.82", "O 2.13 2.12 -0.85", "O 2.14 2.13 2.46"]}, "Bader_charges_and_volumes_in_HSE06": "Al +2.59 e and 3.4 Å³; In +2.04 e and 11.1 Å³", "elastic_dipole_eV": {"HSE06": [-2.2, -2.2, -5.8, 0.2, 0.2, -1.4], "DD-r²SCAN": [-2.3, -2.3, -6.1, 0.2, 0.2, -1.5], "r²SCAN": [-2.4, -2.4, -6.2, 0.2, 0.2, -1.3]}, "relaxation_volume_Å3": {"HSE06": -2.2, "DD-r²SCAN": -2.1, "r²SCAN": -2.5}, "relaxation_volume_with_the_Fermi_level_at_the_conduction_band_Å3": {"HSE06": -19.8, "DD-r²SCAN": -19.3, "r²SCAN": -19.6}, "slopes_of_the_formation_energy": {"meV_per_%_of_biaxial_strain": {"(0 0 1)": {"HSE06": 4, "DD-r²SCAN": 3, "r²SCAN": 6}}, "meV_per_%_of_strain_under_uniaxial_stress": {"[1 0 0]": {"HSE06": 1, "DD-r²SCAN": 1, "r²SCAN": 1}}}}], "levels": [{"transition": "(-1/-2)", "above_the_valence_band_eV": {"HSE06": 1.42, "DD-r²SCAN": 2.1, "r²SCAN": 0.64}, "growth_of_its_distance_from_the_valence_band_meV_per_GPa": {"HSE06": 1, "DD-r²SCAN": 1, "r²SCAN": 5}, "growth_of_its_distance_from_the_conduction_band_meV_per_GPa": {"HSE06": 54, "DD-r²SCAN": 53, "r²SCAN": 48}}], "agreement_of_the_methods": "Each of the defect's volumes and slopes has 3 methods. Of the 7 that aren't close to zero, they agree on every sign, and their range is a median 15% of the largest size. They agree on the order of the charges' volumes.", "series_in_HSE06": {"hydrostatic_pressure": {"volume_change_%": [-1.5, 0.0, 1.5], "pressure_GPa": [3.22, 0.0, -2.96], "band_gap_eV": [3.117, 2.944, 2.778], "charge_-1": {"change_in_formation_energy_meV": [-50, 0, 41], "mean_distance_from_Al_to_its_6_nearest_O_Å": [1.935, 1.948, 1.961], "mean_distance_from_In_to_its_6_nearest_O_Å": [2.135, 2.146, 2.157]}, "charge_-2": {"change_in_formation_energy_meV": [-44, 0, 34], "mean_distance_from_Al_to_its_6_nearest_O_Å": [1.949, 1.961, 1.974], "mean_distance_from_In_to_its_6_nearest_O_Å": [2.13, 2.142, 2.153]}, "(-1/-2)_above_the_valence_band_eV": [1.424, 1.418, 1.411]}, "biaxial_strain_on_(0 0 1)": {"strain_%": [-2.0, -1.0, 0.0, 1.0, 2.0], "stress_GPa": [-6.99, -3.38, 0.0, 3.14, 6.02], "volume_change_per_unit_strain": 1.32, "band_gap_eV": [3.184, 3.058, 2.944, 2.844, 2.76], "rise_of_the_valence_top_beyond_its_mean_slope_meV": [-8, -2, 0, -2, -9], "charge_-1": {"change_in_formation_energy_meV": [-28, -10, 0, 2, -6], "mean_distance_from_Al_to_its_6_nearest_O_Å": [1.93, 1.939, 1.948, 1.957, 1.968], "mean_distance_from_In_to_its_6_nearest_O_Å": [2.131, 2.139, 2.146, 2.153, 2.16]}, "charge_-2": {"change_in_formation_energy_meV": [-19, -4, 0, -6, -22], "mean_distance_from_Al_to_its_6_nearest_O_Å": [1.945, 1.953, 1.961, 1.97, 1.979], "mean_distance_from_In_to_its_6_nearest_O_Å": [2.126, 2.134, 2.142, 2.149, 2.156]}, "(-1/-2)_above_the_valence_band_eV": [1.428, 1.424, 1.418, 1.411, 1.402]}, "uniaxial_stress_along_[1 0 0]": {"strain_%": [-1.0, 0.0, 1.0], "stress_GPa": [-1.34, 0.0, 1.36], "volume_change_per_unit_strain": 0.27, "band_gap_eV": [2.968, 2.944, 2.923], "charge_-1": {"change_in_formation_energy_meV": [0, 0, 3], "mean_distance_from_Al_to_its_6_nearest_O_Å": [1.946, 1.948, 1.95], "mean_distance_from_In_to_its_6_nearest_O_Å": [2.145, 2.146, 2.148]}, "charge_-2": {"change_in_formation_energy_meV": [4, 0, 5], "mean_distance_from_Al_to_its_6_nearest_O_Å": [1.96, 1.961, 1.963], "mean_distance_from_In_to_its_6_nearest_O_Å": [2.14, 2.142, 2.143]}, "(-1/-2)_above_the_valence_band_eV": [1.422, 1.418, 1.42]}}, "run_times": ["HSE06 relaxation and search for lower states of the perfect supercell, in the DFT code (120 atoms): 27 s on one H200.", "HSE06 relaxation and search for lower states, in the DFT code, 2 runs (120 atoms): 25 to 29 s each on one H100.", "HSE06 relaxations and searches for lower states under strain of the perfect supercell, in the DFT code, 2 runs (120 atoms): 42 to 43 s each on one H200.", "HSE06 relaxations and searches for lower states under strain of the perfect supercell, in the DFT code (120 atoms): 67 s on one H100.", "HSE06 relaxations and searches for lower states under strain, in the DFT code, 2 runs (120 atoms): 149 to 203 s each on one H100.", "DD-r²SCAN relaxation and search for lower states of the perfect supercell, in the DFT code (120 atoms): 31 s on one H200.", "DD-r²SCAN relaxation and search for lower states, in the DFT code, 2 runs (120 atoms): 31 to 38 s each on one H100.", "r²SCAN relaxation and search for lower states of the perfect supercell, in the DFT code (120 atoms): 69 s on 8 vCPUs (AMD EPYC).", "r²SCAN relaxation and search for lower states, in the DFT code, 2 runs (120 atoms): 148 to 292 s each on 8 vCPUs (AMD EPYC 9755)."]}